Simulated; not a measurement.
{"reaction": "Ni(EtCp)2 + OH → Ni(cyclo[C(CH2CH2)CHCHCHCH])(EtCp) + H2O", "what": "Abstraction in the gas: OH takes H from C.", "abbreviations": {"EtCp": "ethylcyclopentadienyl, C7H9"}, "about": "One reaction of two uncharged molecules in the gas. The first is a precursor for atomic layer or chemical vapour deposition, a fragment of one or the product of its earlier exchanges, and the other a co-reactant, etchant, by-product or radical that it may meet. Such reactions run where doses overlap, and are only analogues of those on a surface. The reaction was listed by rule, so the same pair may react faster in another way, and its molecules may never have been made. Each is taken as a monomer, though some, such as BH3 and many of Al's, dimerise. Formulas show which atoms are joined, and no multiple bonds.", "method": {"program": "PySCF 2.15.1, in Gaussian basis sets with density fitting. Elements beyond Kr have scalar-relativistic core potentials, and lighter ones no relativity.", "search": "The learned potential OrbMol-v2 searched each molecule's shapes, conformers and spins. It sought the path from random guesses with the bonds half made, and by drawing the free molecules together, and followed each saddle down on both sides. Isomers of one complex are taken to interconvert freely.", "structures": "The lowest few forms of each molecule and the lowest path's saddles were relaxed in ωB97X-D3(BJ), in def2-TZVP with def2-SVP on C and H. So were that path's intermediates, and the reactants' complex and the deepest one where the potential binds them by over 34 kJ/mol, in one whole spin. That functional also gave the harmonic vibrations (by finite differences), the dipoles, the Mayer bond orders and the Hirshfeld charges, whose free atoms are spherical, spin-restricted Hartree–Fock ones.", "energies": "Single points on those structures in def2-TZVPD, with no counterpoise correction. ωB97M-V is the main method, and each molecule has the spin that is lowest in it. Open shells are unrestricted, and so is a singlet saddle, pair's complex or molecule with a partly filled d shell, where ωB97X-D3(BJ) finds that lower. Those states were tested for stability only in that functional, from which the others start. The d⁰ molecules of Cr, Ru and Os were tested too, unless a doubt says otherwise, but are taken as open shells only where all four functionals prefer that by 8 kJ/mol or more, since exact exchange favours it. Other singlet molecules are restricted and untested. r²SCAN has no exact exchange, and usually puts barriers too low. Spin–orbit coupling is left out, but for the levels of free O, OH and halogen atoms, which are from separate first-order PBE0 runs in our DFT code.", "thermal_terms": "Ideal gases at 1 bar, of rigid rotors with unscaled harmonic vibrations, each in one conformer. The entropy of modes under about 100 cm⁻¹ is damped by Grimme's formula. All the methods share these terms."}, "known_errors": ["Against measurements on small molecules, ωB97M-V missed three of our five marks. Its reaction enthalpies are off by 7 kJ/mol on average (8%) in 27 cases with no transition metal, which passed, and by 20 (24%) in 14 with one, which missed. Its 16 rates of abstraction are off threefold on average, which passed. Its 12 other rates are off twentyfold, and their changes between like cases by 106%, which missed. The worst are its only two of transition metals: Ti(NMe2)4 with NH3 is ten million times too slow, for no known reason, and Fe(CO)4 with H2, which changes spin, 20,000 times too fast. Its 20 activation energies are off by 7 kJ/mol (42%), which missed. In that order CCSD(T), which lacks that Ti case, is off by 6%, 16%, elevenfold, eightfold and 21%. Four more cases have no calculated rate. Nearly all the rates are of silanes and germanes, and none is of Mo, W, Ru, Rh or Ir, nor of an exchange between centres, a silylation, an addition to an oxo or a transfer of O.", "In 47 random cases with a rate, most of them small, a separate search from other random starts gave one over ten times higher in 1 (2%), by 300,000 times, and over ten times lower in 2.", "DFT refines only the potential's lowest saddle for a stage, unless that fails. "], "molecules": {"Ni(EtCp)2": {"spin": "triplet", "other_spins_over_it_kJ_mol": {"singlet, as one determinant that mixes spins (⟨S²⟩ is 1.01 in ωB97M-V), so the pure spin's gap can be twice this": {"ωB97M-V": 42.8, "PW6B95-D3(BJ)": 38.4, "PBE0-D3(BJ)": 39.2, "r²SCAN-D4": 33.1}}, "reacting_bonds": ["C–H 1.10 Å, order 0.97"], "charges_e": ["Ni +0.22", "C -0.12"], "dipole_D": 0.49, "symmetry_number": 1}, "OH": {"spin": "doublet", "dipole_D": 1.75, "symmetry_number": 1}, "Ni(cyclo[C(CH2CH2)CHCHCHCH])(EtCp)": {"spin": "doublet", "charges_e": ["Ni +0.19"], "dipole_D": 2.03, "symmetry_number": 1}, "H2O": {"spin": "singlet", "reacting_bonds": ["O–H 0.96 Å, order 1.00"], "dipole_D": 2.05, "symmetry_number": 2}}, "reaction_enthalpy_at_298_K_kJ_mol": {"ωB97M-V": -59.2, "PW6B95-D3(BJ)": -67.3, "PBE0-D3(BJ)": -72.0, "r²SCAN-D4": -109.1, "range": "49.9 kJ/mol, 65% of their mean size", "signs": "agree"}, "of_which_zero_point_kJ_mol": 1.5, "reaction_entropy_at_298_K_J_mol_K": -16.5, "ωB97M-V_reaction_free_energy_at_1_bar_kJ_mol": {"100 °C": -53.4, "200 °C": -52.3, "300 °C": -51.3, "400 °C": -50.4}, "paths": [{"whole_spin": "doublet", "tries": 224, "path": "The lowest found, which DFT didn't confirm whole, so it has no rate. A lower one may exist.", "stages": [{"no_saddle_in_DFT": "The potential has one between the reactants' complex and the products' complex. DFT converged no saddle from it.", "electronic_energy_of_the_potentials_saddle_over_the_free_reactants_kJ_mol": {"ωB97M-V": 67.1, "PW6B95-D3(BJ)": 31.2, "PBE0-D3(BJ)": 27.2, "r²SCAN-D4": -11.3, "range": "78.4 kJ/mol, 229% of their mean size", "signs": "differ"}}], "lowest_complexes_found": [{"what": "the reactants' complex", "enthalpy_over_the_free_reactants_at_298_K_kJ_mol": {"ωB97M-V": -102.0, "PW6B95-D3(BJ)": -102.9, "PBE0-D3(BJ)": -109.3, "r²SCAN-D4": -147.1, "range": "45.1 kJ/mol, 39% of their mean size", "signs": "agree"}, "entropy_at_298_K_J_mol_K": -159.9, "parting": ["C–H 1.10 Å, order 0.97"], "forming": ["O–H 2.71 Å, order 0.00"], "other_bonds_between_the_two": ["Ni–O 1.79 Å, order 1.07"], "charge_on_the_first_reactants_atoms_e": 0.24, "spin_on_them": 0.9}]}], "doubts": ["Some of these results are doubtful; see the notes after them."], "notes_on_the_results": {"doubts": ["On the potential the doublet saddle's descent towards the products stops in a strained form, about 66 kJ/mol over them. The way between the two wasn't sought, so the barrier may be higher."]}, "run_times": ["search over shapes, conformers and spins, with the learned potential OrbMol-v2, 2 runs (32 to 33 atoms): 312 to 515 s each on 16 vCPUs (AMD EPYC).", "ωB97X-D3(BJ) relaxations and vibrations, and single points in four functionals, in PySCF, 2 runs (32 to 33 atoms): 8,956 to 10,447 s each on 16 vCPUs (AMD EPYC, Intel Xeon).", "search over shapes, conformers and spins, with the learned potential OrbMol-v2, 2 runs (2 to 3 atoms): 9 to 13 s each on 4 vCPUs (Intel Xeon).", "ωB97X-D3(BJ) relaxations and vibrations, and single points in four functionals, in PySCF, 2 runs (2 to 3 atoms): 7 to 18 s each on 4 vCPUs (AMD EPYC).", "search for a reaction's path, with the learned potential OrbMol-v2, 2 runs (35 atoms): 1,195 to 2,454 s each on 16 vCPUs (AMD EPYC, Intel Xeon).", "ωB97X-D3(BJ) saddle search and vibrations, and single points in four functionals, in PySCF (35 atoms): 34,529 s on 16 vCPUs (Intel Xeon).", "ωB97X-D3(BJ) relaxation of a complex, its vibrations, and single points in four functionals, in PySCF (35 atoms): 13,985 s on 16 vCPUs (AMD EPYC)."]}